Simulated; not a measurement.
{"formula": "Pd(AsF6)2", "space_group": "P-1", "property": "Seebeck coefficient against doping and temperature", "of": {"carriers": "holes"}, "method": {"name": "Boltzmann equation at a constant relaxation time, on r²SCAN's bands with spin–orbit coupling and without rVV10", "program": "The DFT code and BoltzTraP2 26.3.1", "known_error": "In our tests on 18 doped crystals with gaps under 1 eV in r²SCAN, it missed 76 measured coefficients by 24 μV/K in the median, and nine in ten by under 100. Our checks add no k-points between the lines that a note describes, so a value can occasionally be off by several times what they show, above all where many bands cross near an edge, as in a supercell."}, "notes": ["Each mass is that of one parabolic band with as many holes and the same conductivity or Seebeck coefficient. Those are of the holes alone, and count the undoped crystal's own among them.", "While one sign of carrier conducts, the coefficient depends on how the relaxation time changes with energy, and not on its length. The second set of values has scattering in proportion to the density of states, which in doped crystals missed measurements by more, nearly always falling short, and sometimes had the wrong sign.", "The highest power factor is sought among the dopings of 10¹⁷ to 10²¹ per cm³ that give the coefficient the carriers' own sign, and leave the Fermi level within 0.5 eV of the gap.", "Doping only moves the Fermi level in the static crystal's bands, which is crude at 10²¹ per cm³. Phonon drag and polarons are left out, and whether the crystal can be so doped or so heated isn't calculated.", "The remaining notes are on the crystal's structure and ground state.", "A crystal with this formula and space group has been made, but this one began from another, predicted structure, and needn't have the same arrangement of atoms."], "caution": "Some of these results are doubtful; see the notes after them.", "structure": {"cell": {"a": 5.056, "b": 5.065, "c": 8.264, "alpha": 86.21, "beta": 76.09, "gamma": 68.38}, "sites": [["Pd", "1a", 0, 0, 0], ["As", "2i", 0.4746, 0.7658, 0.2693], ["F", "2i", 0.2821, 0.2011, 0.9362], ["F", "2i", 0.238, 0.7152, 0.4391], ["F", "2i", 0.2898, 0.1808, 0.6335], ["F", "2i", 0.26, 0.7094, 0.1282], ["F", "2i", 0.2783, 0.1189, 0.2596], ["F", "2i", 0.3293, 0.59, 0.7641]], "relaxed_in": "r²SCAN+rVV10", "starting_structure": "a guess, made by putting other elements into another crystal's structure, and relaxing or resizing it with learned potentials"}, "values": {"net_doping_per_cm3": [1e+18, 1e+19, 1e+20, 1e+21], "seebeck_coefficient_microvolt_per_K": {"300 K": [799, 600, 401, 196], "600 K": [130, 590, 403, 198], "900 K": [-497, -376, 321, 196]}, "seebeck_coefficient_with_scattering_by_density_of_states_microvolt_per_K": {"300 K": [809, 611, 412, 208], "600 K": [-455, 565, 410, 205], "900 K": [-601, -589, 133, 199]}, "seebeck_coefficient_by_axis_microvolt_per_K": {"best conducting": {"300 K": [796, 597, 398, 193], "600 K": [105, 594, 401, 196], "900 K": [-558, -492, 350, 195]}, "second": {"300 K": [815, 616, 417, 213], "600 K": [205, 573, 413, 207], "900 K": [340, 390, 200, 201]}, "third": {"300 K": [802, 603, 404, 200], "600 K": [167, 594, 407, 202], "900 K": [-338, -222, 349, 200]}}, "conductivity_over_relaxation_time_1e18_per_ohm_m_s": {"300 K": [0.00074, 0.0074, 0.074, 0.69], "600 K": [0.00074, 0.0044, 0.043, 0.4], "900 K": [0.027, 0.019, 0.032, 0.28]}, "conductivity_over_relaxation_time_by_axis_1e18_per_ohm_m_s": {"best conducting": {"300 K": [0.0019, 0.019, 0.18, 1.7], "600 K": [0.0017, 0.011, 0.11, 0.97], "900 K": [0.075, 0.05, 0.077, 0.67]}, "second": {"300 K": [0.00034, 0.0034, 0.034, 0.32], "600 K": [0.00054, 0.0022, 0.022, 0.2], "900 K": [0.0054, 0.0074, 0.019, 0.15]}, "third": {"300 K": [2.9e-05, 0.00029, 0.0029, 0.027], "600 K": [3e-05, 0.00018, 0.0017, 0.016], "900 K": [0.00077, 0.00059, 0.0013, 0.011]}}, "undoped_seebeck_coefficient_microvolt_per_K": {"600 K": -700, "900 K": -504}, "undoped_seebeck_coefficient_with_scattering_by_density_of_states_microvolt_per_K": {"600 K": -863, "900 K": -600}, "undoped_seebeck_coefficient_by_axis_microvolt_per_K": {"best conducting": {"600 K": -797, "900 K": -560}, "second": {"600 K": 426, "900 K": 323}, "third": {"600 K": -533, "900 K": -343}}, "undoped_conductivity_over_relaxation_time_1e18_per_ohm_m_s": {"600 K": 0.0011, "900 K": 0.028}, "undoped_conductivity_over_relaxation_time_by_axis_1e18_per_ohm_m_s": {"best conducting": {"600 K": 0.0031, "900 K": 0.079}, "second": {"600 K": 0.00026, "900 K": 0.0052}, "third": {"600 K": 4.3e-05, "900 K": 0.0008}}, "undoped_carriers_of_each_sign_per_cm3": {"600 K": 2.9e+17, "900 K": 8.5e+18}, "fermi_level_below_the_valence_band_top_eV": {"300 K": [-0.21, -0.15, -0.09, -0.03], "600 K": [-0.44, -0.33, -0.21, -0.08], "900 K": [-0.51, -0.47, -0.32, -0.14]}, "conductivity_mass_in_electron_masses": {"300 K": [38, 38, 38, 41], "600 K": [65, 65, 65, 71], "900 K": [93, 93, 94, 100]}, "seebeck_mass_in_electron_masses": {"300 K": [11, 11, 10, 9.3], "600 K": [5.4, 5.4, 5.3, 4.7], "900 K": [3.6, 3.6, 3.5, 3.1]}, "highest_power_factor_over_relaxation_time_1e10_W_per_m_K2_s": {"300 K": 2.7, "600 K": 1.6, "900 K": 1.1}, "doping_at_that_power_factor_per_cm3": {"300 K": 9e+20, "600 K": 9e+20, "900 K": 9e+20}, "seebeck_coefficient_at_that_power_factor_microvolt_per_K": {"300 K": 203, "600 K": 205, "900 K": 203}, "gap_of_these_bands_eV": 0.97}, "ground_state": {"method": "r²SCAN+rVV10", "program": "dft", "energy_above_hull_meV_per_atom": 46, "magnetic_order": "none"}, "notes_on_the_results": {"notes": ["The undoped crystal's own electrons and holes change the coefficient by 10 μV/K or more up to 10¹⁹ per cm³ at 600 K and up to 10²⁰ at 900 K, and the second set's often at heavier doping and lower temperature too. Those values, of which some even have their sign reversed, hang on the gap, and on giving electrons and holes the same relaxation time. r²SCAN usually makes a gap too narrow. HSE06 gives these bands a gap of 2.97 eV.", "The holes are so heavy that they may hop rather than move in bands, which the calculation assumes.", "The bands have a gap of 0.97 eV, against a gap of 0.99 eV without spin–orbit coupling.", "Within 0.3 eV of their top, the valence bands have maxima at the zone-boundary point k = (0.5, 0.5, 0.5) (one valley). Here k is in the reciprocal axes of the conventional cell. Valleys with a barrier of under 15 meV between them count as one. Where two bands cross, the interpolation can make the crossing look like a valley.", "The sums count the calculated bands' states within 1.2 eV of the band edges, with BoltzTraP2's limit on the Fermi function's argument (fd._FD_XMAX) set to 60. For the second set, our script finds the mean squared velocity at each energy in bins of 0.005 meV, on up to eight randomly shifted k-meshes.", "BoltzTraP2 interpolated the bands from 578 k-points that symmetry leaves distinct, and misses further points near the edges by about 1 meV. The crystal's lattice planes lie up to 8.0 Å apart, so each k-point near a band edge was put on a line of 16 across the zone, at right angles to those planes. As a check, the sums were repeated with lines of half as many, and with a Fourier series that is smoother from one line to the next, each time with other random shifts. That changes the given tables of Seebeck coefficients and conductivities by 2% or less, with a coefficient's size taken as at least 86 μV/K and at most 500.", "The undoped values hang on the gap, and the coefficient above all on the assumption that electrons and holes have the same relaxation time. At 300 K so few carriers cross the gap that they aren't given.", "The values without an axis are for grains of all orientations side by side. In so low a symmetry the axes are the conductivity's principal ones, which are found anew at each doping and temperature. It can conduct under 5% as well along the third as it does at best, so the coefficient there is of little use, and a few carriers of the other sign can set it.", "The remaining notes are on the crystal's structure and ground state.", "The crystal lies 46 meV per atom above another structure of this formula, one from our own calculations in space group P-1 too, with much the same sites but 4% smaller in volume.", "In our tests on compounds of Rh, Ir, Pd, Pt or Au with oxygen or a halogen, so narrow a gap in r²SCAN+rVV10 was typically 45 to 65% narrower than HSE06's, which may itself be too wide."]}, "run_times": {"this_property": ["r²SCAN single point (15 atoms, 60 k-points): 15 s on 4 vCPUs (AMD EPYC).", "r²SCAN single point (15 atoms, 224 k-points): 12 s on 16 vCPUs (AMD EPYC).", "r²SCAN single point with band energies, 2 runs (15 atoms, 120 k-points): 9 s (bands at 47 k-points) and 35 s (bands at 359 k-points) on 16 vCPUs (AMD EPYC).", "r²SCAN+SOC single point with band energies, 2 runs (15 atoms, 108 k-points): 29 s (bands at 81 k-points) and 57 s (bands at 114 k-points) on 16 vCPUs (Intel Xeon).", "r²SCAN+SOC single point with band energies, 2 runs (15 atoms, 108 k-points): 50 s (bands at 212 k-points) and 2.3 min (bands at 213 k-points) on 16 vCPUs (Intel Xeon).", "BoltzTraP2, band interpolation and Boltzmann transport, 3 runs (15 atoms, 4 bands): from 6 s (290 irreducible k-points) to 12 s (578 irreducible k-points) on 4 vCPUs (AMD EPYC), summing to 28 s.", "BoltzTraP2, band interpolation and search for valleys (15 atoms, 4 bands, 159 irreducible k-points): 2 s on 4 vCPUs (AMD EPYC).", "Together these used 91 vCPU-minutes."]}}